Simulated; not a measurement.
{"property": "ideal shear strength", "host": "IrO2", "host_structure": "rutile-type", "load": "shear on (1 1 0) along [0 0 1]", "series": ["Ideal strengths of rutile-type IrO2", "The ideal strength of rutile-type crystals in shear on (1 1 0) along [0 0 1]"], "definition": "The crystal's (1 1 0) planes, whose normal is z, are sheared evenly towards [0 0 1], which is x, with its atoms and the other five stresses relaxed. The ideal strength is the first peak of the true stress against the engineering strain, along a path that keeps the cell's periodicity and the symmetry that the load leaves. It is an upper bound for a crystal with no defects, and real ones usually fail far below it.", "method": "r²SCAN, PBEsol and RPBE each relaxed the crystal and followed its own path, in VASP 6.6.1 (a patched build), in a cell of 6 atoms with 1,458 k-points and Methfessel–Paxton smearing of 0.2 eV. All values are from plane waves to 600 eV and the PAW datasets Ir_sv_GW and O_GW_new. Stresses were corrected for the basis's Pulay stress. An optimiser of ours relaxed whatever the load's symmetry leaves free, until what was left should change the stress by about 1% or 0.02 GPa, though a point, even the peak, can be some 6% high where the crystal is about to give way. The highest point was then nudged, within that symmetry, and relaxed again more tightly. A fall of under 2% or 0.12 GPa isn't counted as a peak. The peak is the highest calculated point, so its strain can be off by half a step, and its stress can be about 2% low. The runs had no spin, and at the highest stress a start from parallel moments found no lower state. r²SCAN's path was tested near its highest stress, and further back if it was unstable there. The test took the phonons by finite displacements (Phonopy), at the 4 wavevectors of a supercell of 24 atoms with 160 k-points, and long waves in every direction from the elastic constants under that stress. It misses instabilities at other wavevectors, and any that has healed by that strain. Wavevectors are in the conventional cell's reciprocal vectors. There is no spin–orbit coupling, zero-point motion or temperature.", "known_errors": "On the cases calculated so far, the main method missed its check against published measurements, most of them taken from abstracts or at second hand: a crystal's lowest limit in shear differed from the stress at an indenter's first pop-in by 38% (1.9 GPa) at the median of 22 crystals, and was the higher in 12, and the order was right in 83% of the pairs whose measurements differ by over 30%. In a sample of cases, a finer k-mesh with less smearing moved most peaks by under 1%, but several metals' by up to 7%. Where a curve pauses, the mesh can also decide whether that pause counts as the first peak, and so change the value severalfold. Single points in a second code, our DFT code, on the same structures gave most peak stresses within 2%, and all over 1 GPa within 6%. A metal's first slope is less certain than its peak. ", "peak_stress_GPa": {"r2SCAN": 32.3, "PBEsol": 30.7, "RPBE": 25.8}, "agreement": "The methods span 6.5 GPa, or 22% of their mean size.", "strain_at_the_peak_percent": {"r2SCAN": 33.9, "PBEsol": 31.5, "RPBE": 30.3}, "how_the_path_ends": {"r2SCAN, PBEsol and RPBE": "The stress passes through a smooth peak."}, "earlier_instability": "In r²SCAN the path becomes unstable at about 28.6% strain and 29.5 GPa, which is 91% of its highest stress, by a long elastic wave that runs along about (-0.4, 0, 0.9) in x, y and z and moves the atoms along (0, -1, 0). Beyond that the crystal would leave this path. It may fail there, or turn into a less symmetric form that carries more, which wasn't followed.", "peak_stress_over_modulus_under_this_load_r2SCAN": 0.275, "unstrained_crystal": {"space_group": "P4_2/mnm (136)", "conventional_cell_to_which_the_indices_refer": {"r2SCAN": {"a_ang": 4.488, "c_ang": 3.161}, "PBEsol": {"a_ang": 4.473, "c_ang": 3.154}, "RPBE": {"a_ang": 4.567, "c_ang": 3.192}}, "modulus_under_this_load_from_the_elastic_constants_r2SCAN_GPa": 117, "the_same_from_a_parabola_through_the_path's_first_three_points_r2SCAN_GPa": 118, "structure_r2SCAN": {"cell_ang": [[0.0, 3.173, 3.173], [0.0, -3.173, 3.173], [3.161, 0.0, 0.0]], "atoms_ang": ["Ir 0.000 0.000 0.000", "Ir 1.581 0.000 3.173", "O 0.000 0.000 1.958", "O 0.000 0.000 4.388", "O 1.581 -1.958 3.173", "O 1.581 1.958 3.173"]}}, "path_r2SCAN": {"columns": ["strain_percent", "stress_GPa", "energy_meV_per_atom", "volume_change_percent", "strain_along_z_percent", "the_Ir–O_bond_that_stretches_most_ang"], "rows": ["0.0 | 0.0 | 0.0 | 0.0 | 0.0 | 1.958", "1.4 | 1.64 | 0.8 | 0.0 | 0.0 | 1.959", "3.5 | 4.09 | 4.8 | 0.0 | 0.0 | 1.961", "7.0 | 8.14 | 19.0 | 0.0 | 0.1 | 1.967", "10.5 | 12.1 | 42.5 | -0.1 | 0.2 | 1.978", "14.0 | 15.9 | 75.1 | -0.1 | 0.3 | 1.993", "17.5 | 19.4 | 116.4 | -0.1 | 0.6 | 2.012", "21.0 | 22.9 | 166.0 | 0.0 | 0.9 | 2.036", "24.5 | 26.1 | 223.9 | 0.2 | 1.4 | 2.064", "28.0 | 29.0 | 289.9 | 0.6 | 2.1 | 2.099", "31.5 | 31.4 | 363.3 | 1.1 | 3.1 | 2.144", "33.9 | 32.3 | 415.8 | 1.7 | 4.1 | 2.187", "35.0 | 32.1 | 441.6 | 2.1 | 4.7 | 2.213", "36.8 | 30.9 | 480.1 | 2.8 | 5.8 | 2.265", "38.5 | 0.49 | 486.7 | 23.6 | 28.4 | 3.125"]}, "tests_of_stability_r2SCAN": {"columns": ["strain_percent", "lowest_phonon", "stiffness_of_the_softest_long_wave_GPa"], "rows": ["21.0 | 2.66 THz at q = (0.5, 0.5, 0) | 31.3", "28.0 | 2.51 THz at q = (0.5, 0.5, 0) | 8.0", "31.5 | 1.58 THz at q = (0.5, 0.5, 0) | -37.1"]}, "path_PBEsol_strain_percent_and_stress_GPa": "0.0 0.0; 1.4 1.57; 3.5 3.93; 7.0 7.85; 10.5 11.7; 14.0 15.5; 17.5 19.1; 21.0 22.6; 24.5 25.9; 28.0 28.9; 31.5 30.7; 33.2 30.7; 35.0 29.1", "path_RPBE_strain_percent_and_stress_GPa": "0.0 0.0; 1.4 1.52; 3.5 3.8; 7.0 7.53; 10.5 11.2; 14.0 14.6; 17.5 17.7; 21.0 20.6; 24.5 23.2; 28.0 25.3; 30.3 25.8; 31.5 25.6; 32.4 25.3; 33.2 24.0", "at_the_highest_stress_r2SCAN": {"space_group": "C2/m (12)", "stresses_xx_yy_zz_yz_xz_xy_GPa_tension_positive": [0.01, -0.03, 0.0, 0.0, 32.3, 0.0], "bonds_in_the_cell_with_their_lengths_unstrained_and_here_ang": ["2 Ir–O: 1.96 to 2.19", "2 Ir–O: 1.99 to 2.14", "4 Ir–O: 1.99 to 2.00", "2 Ir–O: 1.96 to 1.92", "2 Ir–O: 1.99 to 1.89"], "structure": {"cell_ang": [[1.075, 3.213, 3.303], [1.075, -3.213, 3.303], [3.051, 0.0, 0.0]], "atoms_ang": ["Ir 0.000 0.000 0.000", "Ir 2.600 0.000 3.303", "O 0.910 0.000 1.989", "O 1.239 0.000 4.618", "O 2.600 -1.918 3.303", "O 2.600 1.918 3.303"]}}, "run_times": ["r²SCAN relaxation of the crystal, in VASP (6 atoms): 349 s on 32 vCPUs (AMD EPYC).", "r²SCAN relaxations along the path, in VASP, 2 runs (6 atoms): 555 to 2,046 s each on 32 vCPUs (AMD EPYC).", "r²SCAN single point at the peak, and a trial of moments, in VASP (6 atoms): 346 s on 32 vCPUs (AMD EPYC).", "r²SCAN phonons and stiffness of the unstrained crystal, in VASP (24 atoms): 1,745 s on 32 vCPUs (AMD EPYC).", "r²SCAN phonons and stiffness of the strained crystal, in VASP, 3 runs (24 atoms): 4,475 to 6,896 s each on 32 vCPUs (AMD EPYC, Intel Xeon).", "PBEsol relaxation of the crystal, in VASP (6 atoms): 69 s on 32 vCPUs (AMD EPYC).", "PBEsol relaxations along the path, in VASP (6 atoms): 1,062 s on 32 vCPUs (AMD EPYC).", "RPBE relaxation of the crystal, in VASP (6 atoms): 79 s on 32 vCPUs (Intel Xeon).", "RPBE relaxations along the path, in VASP, 2 runs (6 atoms): 253 to 1,309 s each on 32 vCPUs (AMD EPYC)."]}